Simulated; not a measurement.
{"reaction": "Ni(Me-amd)2 + Si2H6 → Ni(Me-amd)(SiH3) + SiH3N(C(CH3)(NCH3))(CH3)", "what": "Silylation in the gas: Me-amd on Ni changes places with SiH3 on the Si of Si2H6.", "abbreviations": {"Me-amd": "N,N'-dimethylacetamidinate, C4H9N2"}, "about": "One reaction of two uncharged molecules in the gas. The first is a precursor for atomic layer or chemical vapour deposition, a fragment of one or the product of its earlier exchanges, and the other a co-reactant, etchant, by-product or radical that it may meet. Such reactions run where doses overlap, and are only analogues of those on a surface. The reaction was listed by rule, so the same pair may react faster in another way, and its molecules may never have been made. Each is taken as a monomer, though some, such as BH3 and many of Al's, dimerise. Formulas show which atoms are joined, and no multiple bonds.", "method": {"program": "PySCF 2.15.1, in Gaussian basis sets with density fitting. Elements beyond Kr have scalar-relativistic core potentials, and lighter ones no relativity.", "search": "The learned potential OrbMol-v2 searched each molecule's shapes, conformers and spins. It sought the path from random guesses with the bonds half made, and by drawing the free molecules together, and followed each saddle down on both sides. Isomers of one complex are taken to interconvert freely.", "structures": "The lowest few forms of each molecule and the lowest path's saddles were relaxed in ωB97X-D3(BJ), in def2-TZVP with def2-SVP on C and H. So were that path's intermediates, and the reactants' complex and the deepest one where the potential binds them by over 34 kJ/mol, in one whole spin. That functional also gave the harmonic vibrations (by finite differences), the dipoles, the Mayer bond orders and the Hirshfeld charges, whose free atoms are spherical, spin-restricted Hartree–Fock ones.", "energies": "Single points on those structures in def2-TZVPD, with no counterpoise correction. ωB97M-V is the main method, and each molecule has the spin that is lowest in it. Open shells are unrestricted, and so is a singlet saddle, pair's complex or molecule with a partly filled d shell, where ωB97X-D3(BJ) finds that lower. Those states were tested for stability only in that functional, from which the others start. The d⁰ molecules of Cr, Ru and Os were tested too, unless a doubt says otherwise, but are taken as open shells only where all four functionals prefer that by 8 kJ/mol or more, since exact exchange favours it. Other singlet molecules are restricted and untested. r²SCAN has no exact exchange, and usually puts barriers too low. Spin–orbit coupling is left out, but for the levels of free O, OH and halogen atoms, which are from separate first-order PBE0 runs in our DFT code.", "thermal_terms": "Ideal gases at 1 bar, of rigid rotors with unscaled harmonic vibrations, each in one conformer. The entropy of modes under about 100 cm⁻¹ is damped by Grimme's formula. All the methods share these terms.", "rates": "Transition-state theory from the free reactants over each saddle, with Eckart's tunnelling. That is in series with their meeting, as hard spheres 5 Å across, and with the products' parting, by detailed balance with such a meeting (or for a single product, with its falling apart at kT/h). They're forward rates, in the limit of high pressure, with any complex in a steady state. An error of 10 kJ/mol changes one eightfold at 300 °C. The shared entropies' error can be tenfold too, and isn't in the spread."}, "known_errors": ["Against measurements on small molecules, ωB97M-V missed three of our five marks. Its reaction enthalpies are off by 7 kJ/mol on average (8%) in 27 cases with no transition metal, which passed, and by 20 (24%) in 14 with one, which missed. Its 16 rates of abstraction are off threefold on average, which passed. Its 12 other rates are off twentyfold, and their changes between like cases by 106%, which missed. The worst are its only two of transition metals: Ti(NMe2)4 with NH3 is ten million times too slow, for no known reason, and Fe(CO)4 with H2, which changes spin, 20,000 times too fast. Its 20 activation energies are off by 7 kJ/mol (42%), which missed. In that order CCSD(T), which lacks that Ti case, is off by 6%, 16%, elevenfold, eightfold and 21%. Four more cases have no calculated rate. Nearly all the rates are of silanes and germanes, and none is of Mo, W, Ru, Rh or Ir, nor of an exchange between centres, a silylation, an addition to an oxo or a transfer of O.", "In 47 random cases with a rate, most of them small, a separate search from other random starts gave one over ten times higher in 1 (2%), by 300,000 times, and over ten times lower in 2.", "DFT refines only the potential's lowest saddle for a stage, unless that fails. "], "molecules": {"Ni(Me-amd)2": {"spin": "singlet", "other_spins_over_it_kJ_mol": {"triplet": {"ωB97M-V": 24.0, "PW6B95-D3(BJ)": 24.0, "PBE0-D3(BJ)": 18.0, "r²SCAN-D4": 35.5}}, "reacting_bonds": ["Ni–N 1.92 Å, order 0.61; summed over that group's 2 donor atoms, 1.21"], "charges_e": ["Ni +0.18"], "dipole_D": 0.03, "symmetry_number": 2}, "Si2H6": {"spin": "singlet", "reacting_bonds": ["Si–Si 2.33 Å, order 0.95"], "charges_e": ["Si +0.20"], "dipole_D": 0.0, "symmetry_number": 6}, "Ni(Me-amd)(SiH3)": {"spin": "triplet", "other_spins_over_it_kJ_mol": {"singlet, as one determinant that mixes spins (⟨S²⟩ is 0.48 in ωB97M-V), so the pure spin's gap can be twice this": {"ωB97M-V": 24.5, "PW6B95-D3(BJ)": 21.7, "PBE0-D3(BJ)": 28.1, "r²SCAN-D4": 19.8}}, "reacting_bonds": ["Ni–Si 2.33 Å, order 0.98"], "charges_e": ["Ni +0.28"], "dipole_D": 3.89, "symmetry_number": 1}, "SiH3N(C(CH3)(NCH3))(CH3)": {"spin": "singlet", "reacting_bonds": ["Si–N 1.76 Å, order 0.94; summed over that group's 2 donor atoms, 1.14"], "charges_e": ["Si +0.32"], "dipole_D": 3.19, "symmetry_number": 1}}, "reaction_enthalpy_at_298_K_kJ_mol": {"ωB97M-V": 57.6, "PW6B95-D3(BJ)": 65.9, "PBE0-D3(BJ)": 60.9, "r²SCAN-D4": 75.3, "range": "17.7 kJ/mol, 27% of their mean size", "signs": "agree"}, "of_which_zero_point_kJ_mol": 1.9, "reaction_entropy_at_298_K_J_mol_K": 48.4, "ωB97M-V_reaction_free_energy_at_1_bar_kJ_mol": {"100 °C": 39.3, "200 °C": 34.2, "300 °C": 29.0, "400 °C": 23.8}, "paths": [{"whole_spin": "singlet", "tries": 296, "path": "The lowest found. A lower one may exist.", "another_search": "Those tries were in two searches, of which the other found no path.", "stages": [{"imaginary_mode_cm-1": "168i", "enthalpy_over_the_free_reactants_at_298_K_kJ_mol": {"ωB97M-V": 62.1, "PW6B95-D3(BJ)": 56.5, "PBE0-D3(BJ)": 52.4, "r²SCAN-D4": 31.3, "range": "30.8 kJ/mol, 61% of their mean size", "signs": "agree"}, "of_which_zero_point_kJ_mol": 6.8, "entropy_at_298_K_J_mol_K": -174.4, "parting": ["Ni–N 1.92 Å, order 0.59; summed over that group's 2 donor atoms, 0.98", "Si–Si 2.48 Å, order 0.66"], "forming": ["Ni–Si 2.37 Å, order 0.46", "Si–N 2.63 Å, order 0.09"], "other_bonds_between_the_two": ["Ni–Si 2.44 Å, order 0.41"], "charge_on_the_first_reactants_atoms_e": 0.08, "spin_on_them": -0.07, "structure_Å": "Ni 0.00 0.00 0.00; C -2.75 -0.56 1.30; H -3.16 -0.66 2.32; H -3.18 -1.36 0.67; H -3.11 0.40 0.90; N -1.31 -0.56 1.29; C -0.58 -1.56 1.77; C -1.15 -2.67 2.61; H -0.36 -3.25 3.10; H -1.74 -3.35 1.97; H -1.82 -2.26 3.38; N 0.68 -1.45 1.38; C 1.70 -2.42 1.67; H 1.53 -3.39 1.16; H 1.82 -2.61 2.75; H 2.67 -2.03 1.30; C 2.46 0.89 -1.73; H 2.44 1.97 -1.50; H 2.79 0.77 -2.77; H 3.23 0.43 -1.09; N 1.19 0.24 -1.50; C 0.16 0.34 -2.34; C 0.26 0.91 -3.73; H 1.15 0.52 -4.24; H -0.62 0.68 -4.34; H 0.37 2.01 -3.67; N -0.93 -0.09 -1.74; C -2.28 0.06 -2.23; H -2.78 0.94 -1.77; H -2.33 0.19 -3.32; H -2.87 -0.83 -1.98; Si -0.37 2.29 0.52; H -0.56 2.98 1.82; H -1.74 2.09 -0.02; H 0.34 3.21 -0.41; Si 1.46 1.05 1.64; H 1.01 0.73 3.02; H 2.66 0.29 1.21; H 1.99 2.46 1.72"}, {"saddle_between": "an intermediate that of the reacting bonds has only the old Ni–N and the new Ni–Si and the products' complex, by descents on the potential, whose saddle is like this one", "imaginary_mode_cm-1": "79i", "enthalpy_over_the_free_reactants_at_298_K_kJ_mol": {"ωB97M-V": 22.8, "PW6B95-D3(BJ)": 24.5, "PBE0-D3(BJ)": 22.9, "r²SCAN-D4": -21.2, "range": "45.7 kJ/mol, 200% of their mean size", "signs": "differ"}, "of_which_zero_point_kJ_mol": 11.3, "entropy_at_298_K_J_mol_K": -190.4, "parting": ["Ni–N 1.92 Å, order 0.46; summed over that group's 2 donor atoms, 0.70", "Si–Si 3.16 Å, order 0.13"], "forming": ["Ni–Si 2.17 Å, order 0.76", "Si–N 2.29 Å, order 0.27; summed over that group's 2 donor atoms, 0.35"], "other_bonds_between_the_two": ["Ni–Si 2.20 Å, order 0.73", "N–Si 2.29 Å, order 0.28"], "charge_on_the_first_reactants_atoms_e": 0.12, "structure_Å": "Ni 0.00 0.00 0.00; C -2.79 0.10 1.26; H -3.79 0.49 1.02; H -2.85 -0.99 1.26; H -2.52 0.42 2.29; N -1.80 0.52 0.29; C -1.58 1.83 -0.03; C -2.60 2.89 0.28; H -3.58 2.61 -0.14; H -2.30 3.86 -0.15; H -2.72 3.00 1.36; N -0.42 1.98 -0.59; C 0.07 3.25 -1.07; H -0.59 3.69 -1.84; H 0.19 4.00 -0.26; H 1.06 3.10 -1.53; C 2.51 -0.64 -1.72; H 3.42 -1.25 -1.58; H 1.84 -1.18 -2.40; H 2.79 0.31 -2.21; N 1.81 -0.42 -0.47; C 2.35 -0.06 0.67; C 3.82 0.18 0.91; H 4.20 -0.56 1.63; H 3.96 1.18 1.36; H 4.40 0.12 -0.01; N 1.42 0.03 1.63; C 1.72 0.47 2.97; H 2.54 -0.10 3.44; H 0.82 0.32 3.59; H 1.97 1.55 3.01; Si -1.35 -0.95 -1.42; H -0.51 -1.92 -2.20; H -1.82 0.06 -2.41; H -2.50 -1.74 -0.91; Si 0.13 -1.82 1.24; H -0.45 -1.58 2.60; H 1.41 -2.57 1.30; H -0.82 -2.84 0.66"}], "lowest_complexes_found": [{"what": "the products' complex", "enthalpy_over_the_free_reactants_at_298_K_kJ_mol": {"ωB97M-V": -79.8, "PW6B95-D3(BJ)": -71.3, "PBE0-D3(BJ)": -74.4, "r²SCAN-D4": -95.5, "range": "24.2 kJ/mol, 30% of their mean size", "signs": "agree"}, "entropy_at_298_K_J_mol_K": -179.1, "parting": ["Ni–N 1.89 Å, order 0.55", "Si–Si 3.29 Å, order 0.08"], "forming": ["Ni–Si 2.22 Å, order 0.89", "Si–N 1.77 Å, order 0.95"], "other_bonds_between_the_two": ["Ni–Si 2.69 Å, order 0.21"], "charge_on_the_first_reactants_atoms_e": 0.07}]}, {"whole_spin": "triplet", "tries": 224, "path": "The lowest that one search found. A lower one may exist.", "another_search": "Those tries were in two searches, of which the other gave a path that DFT didn't confirm whole.", "stages": [{"saddle_between": "the reactants' complex and the products' complex, by descents in DFT", "imaginary_mode_cm-1": "121i", "enthalpy_over_the_free_reactants_at_298_K_kJ_mol": {"ωB97M-V": 49.9, "PW6B95-D3(BJ)": 44.4, "PBE0-D3(BJ)": 36.0, "r²SCAN-D4": 33.4, "range": "16.5 kJ/mol, 40% of their mean size", "signs": "agree"}, "of_which_zero_point_kJ_mol": 3.8, "entropy_at_298_K_J_mol_K": -174.1, "parting": ["Ni–N 2.08 Å, order 0.44", "Si–Si 2.43 Å, order 0.74"], "forming": ["Ni–Si 2.75 Å, order 0.25", "Si–N 1.84 Å, order 0.79; summed over that group's 2 donor atoms, 0.81"], "other_bonds_between_the_two": ["Ni–Si 2.22 Å, order 0.54", "Ni–H 1.69 Å, order 0.47"], "charge_on_the_first_reactants_atoms_e": 0.09, "spin_on_them": 1.66, "structure_Å": "Ni 0.00 0.00 0.00; C 3.05 -0.83 0.99; H 3.38 -1.50 1.80; H 3.25 0.20 1.33; H 3.71 -1.01 0.11; N 1.65 -0.97 0.68; C 1.05 -2.14 0.51; C 1.71 -3.49 0.63; H 2.73 -3.42 1.03; H 1.75 -3.96 -0.36; H 1.12 -4.15 1.29; N -0.23 -2.00 0.19; C -1.05 -3.11 -0.22; H -1.11 -3.90 0.55; H -2.08 -2.75 -0.40; H -0.71 -3.58 -1.16; C -1.08 0.16 2.80; H -0.47 0.62 3.59; H -0.68 -0.85 2.60; H -2.11 0.04 3.18; N -1.04 0.92 1.56; C -1.50 2.14 1.52; C -2.10 2.78 2.75; H -2.55 3.76 2.55; H -2.88 2.12 3.18; H -1.33 2.90 3.52; N -1.42 2.84 0.36; C -1.81 4.23 0.25; H -2.90 4.38 0.39; H -1.55 4.58 -0.76; H -1.27 4.88 0.97; Si 1.46 2.32 0.02; H 1.49 3.79 -0.27; H 2.66 1.75 -0.64; H 1.60 2.20 1.50; Si -0.68 1.86 -1.00; H 0.17 0.37 -1.64; H -0.68 2.71 -2.21; H -1.86 0.89 -1.02"}]}], "rates": {"whole_spin": "triplet", "caution": "Some of these results are doubtful; see the notes after them.", "°C": [100, 200, 300, 400], "log10_rate_constant_cm3_per_molecule_and_s": {"ωB97M-V": [-22.5, -20.8, -19.7, -18.8], "PW6B95-D3(BJ)": [-21.7, -20.2, -19.2, -18.4], "PBE0-D3(BJ)": [-20.5, -19.3, -18.4, -17.7], "r²SCAN-D4": [-20.2, -19.0, -18.1, -17.5], "range": [2.3, 1.8, 1.6, 1.3]}, "ωB97M-V_log10_chance_per_collision": [-13.0, -11.3, -10.2, -9.4], "ωB97M-V_limited_at_300_°C_by": "a saddle", "ωB97M-V_tunnelling_factor_at_the_highest_saddle": [1.0, 1.0, 1.0, 1.0], "notes_on_the_results": {"caution": ["The other search's path has no rate, and may lie lower, so the real rate may be far higher than the one given."]}}, "doubts": ["Some of these results are doubtful; see the notes after them."], "notes_on_the_results": {"doubts": ["The singlet saddle mixes spins (⟨S²⟩ is 0.22 in ωB97M-V, for 0), so one determinant describes it poorly, and nothing was projected out.", "The rate is the triplet path's, which the reactants in their lowest spins can reach only by a change of spin. That crossing wasn't calculated, and can make it far slower.", "The singlet path, which the reactants enter with no crossing, gives a log10 rate constant of -20.9 at 300 °C in ωB97M-V, which is what would remain if they never crossed on the way in.", "Only one of the two searches found the lowest saddle on the potential, which isn't the one here, and it found no other near it. So this pair's saddles are easily missed, and a far lower one may exist.", "The other search's path has no rate, and may lie lower, so the real rate may be far higher than the one given."]}, "run_times": ["search over shapes, conformers and spins, with the learned potential OrbMol-v2 (31 atoms): 342 s on 16 vCPUs (AMD EPYC).", "ωB97X-D3(BJ) relaxations and vibrations, and single points in four functionals, in PySCF (31 atoms): 16,177 s on 16 vCPUs (AMD EPYC).", "search over shapes, conformers and spins, with the learned potential OrbMol-v2, 3 runs (8 to 20 atoms): 16 to 140 s each on 4 vCPUs (AMD EPYC, Intel Xeon).", "ωB97X-D3(BJ) relaxations and vibrations, and single points in four functionals, in PySCF (8 atoms): 60 s on 4 vCPUs (AMD EPYC).", "ωB97X-D3(BJ) relaxations and vibrations, and single points in four functionals, in PySCF, 2 runs (19 to 20 atoms): 588 to 6,833 s each on 8 vCPUs (AMD EPYC).", "search for a reaction's path, with the learned potential OrbMol-v2, 4 runs (39 atoms): 1,633 to 7,145 s each on 16 vCPUs (AMD EPYC, Intel Xeon).", "ωB97X-D3(BJ) relaxation of a complex, its vibrations, and single points in four functionals, in PySCF, 3 runs (39 atoms): 8,397 to 14,137 s each on 32 vCPUs (AMD EPYC, Intel Xeon).", "ωB97X-D3(BJ) relaxation of a complex, in PySCF, 2 runs (39 atoms): 2,209 to 3,247 s each on 32 vCPUs (AMD EPYC).", "ωB97X-D3(BJ) saddle search and vibrations, and single points in four functionals, in PySCF, 5 runs (39 atoms): 8,291 to 39,572 s each on 32 vCPUs (AMD EPYC)."]}